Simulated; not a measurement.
{"material": "amorphous B₅₆N₄₄ at 2.359 g/cm³", "nominal_atomic_percent": {"B": 56.0, "N": 44.0}, "how_its_cells_were_made": "Learned potentials (NEPs) cooled 6 melts of about 100 atoms (starting temperature 4500 K) at 9.9 K/ps, at the stated density. Of several coolings of each, the amorphous one of lowest energy was annealed by the learned potential PET-MAD. The amorphous ones were 1 from NEP89. VASP, in r²SCAN+rVV10 without spin, then relaxed each glass's atoms at 0 K. Springs hindered gas molecules from forming while it was hot. The density is an input. So fast a quench leaves far more dangling bonds than a real film has, and the composition may really crystallise or unmix.", "no_result": "Its thermal conductivity was to be calculated by the theory of Allen and Feldman, in r²SCAN+rVV10 by our DFT code. Our mean needs 3 amorphous cells with a value, and it had 1.", "notes_on_the_results": {"remarks": ["5 of the 6 melts ended with crystallites or stacked layers, and are left out."]}, "run_times": ["r²SCAN+rVV10 relaxation, perturbation theory with a field and Allen–Feldman sums in our DFT code (100 atoms): 489 s on 16 vCPUs (AMD EPYC)."]}